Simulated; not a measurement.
{"series": "Adsorption of ZrCl4 on H-ended (100) faces", "what_changes": "the semiconductor", "about": "These values are gathered from the members' own records, and the series may have further members that aren't given here. A pair of members is compared in the methods that have both. The methods disagree on it if two put it in opposite orders, each by more than any stated margin, and it's otherwise too close to tell if one is within that margin. Signs are counted likewise. A percentage is null where the mean size is within the margin. Agreement between methods doesn't show that they're right.", "quantities": [{"quantity": "adsorption energy, in eV", "methods_and_checks": ["Plane-wave PAW DFT, with one adsorbate in a periodic slab's cell. A learned potential proposed the poses, r²SCAN+rVV10 relaxed the best, and the other functionals took its lowest structure, which they relaxed again on metals and left as it was elsewhere, so another form may be lower in them. Each value is for the lowest structure found in which the adsorbate stays whole, counted from the clean slab and the free adsorbate, and is negative for binding. A member that reacted in every start, or in effect in its lowest structure, is missing. Reactions weren't searched for and no barrier was calculated, so a member with no remark on a lower product may be only metastable too. Members can also differ in their cell, as each one's coverage shows, and unlike surfaces in their slab's thickness and in how fully they're ended."], "members": [{"member": "diamond(100)-(2×1), with one H on each dimer atom", "note": "1.0 per nm²; no bond to the surface; its class is unchecked against measurements", "r²SCAN+rVV10": -0.4, "rev-vdW-DF2": -0.33, "RPBE-D3": -0.38, "HSE06-D3": -0.5, "ωB97M-V": -0.47}, {"member": "Si(100)-(2×1), with one H on each dimer atom", "note": "0.8 per nm²; Zr bonded to the surface's H at 2.34 Å; its class is unchecked against measurements", "r²SCAN+rVV10": -0.47, "rev-vdW-DF2": -0.44, "RPBE-D3": -0.44, "HSE06-D3": -0.71, "ωB97M-V": -0.59}, {"member": "Si₀.₅Ge₀.₅(100)-(2×1), with one H on each dimer atom", "note": "0.8 per nm²; Zr bonded to the surface's H at 2.35 Å; its class is unchecked against measurements", "r²SCAN+rVV10": -0.52, "rev-vdW-DF2": -0.46, "RPBE-D3": -0.5, "HSE06-D3": -0.77, "ωB97M-V": -0.65}, {"member": "Ge(100)-(2×1), with one H on each dimer atom", "note": "0.8 per nm²; Zr bonded to the surface's H at 2.35 Å; its class is unchecked against measurements", "r²SCAN+rVV10": -0.57, "rev-vdW-DF2": -0.48, "RPBE-D3": -0.56, "HSE06-D3": -0.82, "ωB97M-V": -0.7}, {"member": "GaAs(100)-(2×2), ending in As dimers with one H each", "note": "0.8 per nm²; Zr bonded to the surface's As at 2.80 Å; its class is unchecked against measurements", "r²SCAN+rVV10": -0.93, "rev-vdW-DF2": -0.75, "RPBE-D3": -0.85, "HSE06-D3": -1.29, "ωB97M-V": -1.07}, {"member": "InP(100)-(2×2), ending in P dimers with one H each", "note": "0.7 per nm²; Zr bonded to the surface's P at 2.68 Å; its class is unchecked against measurements", "r²SCAN+rVV10": -1.27, "rev-vdW-DF2": -1.09, "RPBE-D3": -1.14, "HSE06-D3": -1.58, "ωB97M-V": -1.4}], "agreement": {"margin": 0.05, "all methods": {"on_each_member's_sign": {"agree": 6, "disagree": 0}, "on_each_pair's_order": {"agree": 12, "disagree": 0, "too_close_to_tell": 3}}, "rev-vdW-DF2 against r²SCAN+rVV10": {"on_each_member's_sign": {"agree": 6, "disagree": 0}, "on_each_pair's_order": {"agree": 12, "disagree": 0, "too_close_to_tell": 3}, "mean_difference": 0.102, "mean_absolute_difference_as_percent_of_the_mean_size": 14.7, "mean_absolute_difference_in_changes_between_members_as_percent_of_their_mean_size": 19.6}, "RPBE-D3 against r²SCAN+rVV10": {"on_each_member's_sign": {"agree": 6, "disagree": 0}, "on_each_pair's_order": {"agree": 13, "disagree": 0, "too_close_to_tell": 2}, "mean_difference": 0.0483, "mean_absolute_difference_as_percent_of_the_mean_size": 7.0, "mean_absolute_difference_in_changes_between_members_as_percent_of_their_mean_size": 13.7}, "HSE06-D3 against r²SCAN+rVV10": {"on_each_member's_sign": {"agree": 6, "disagree": 0}, "on_each_pair's_order": {"agree": 13, "disagree": 0, "too_close_to_tell": 2}, "mean_difference": -0.252, "mean_absolute_difference_as_percent_of_the_mean_size": 36.3, "mean_absolute_difference_in_changes_between_members_as_percent_of_their_mean_size": 26.1}, "ωB97M-V against r²SCAN+rVV10": {"on_each_member's_sign": {"agree": 6, "disagree": 0}, "on_each_pair's_order": {"agree": 13, "disagree": 0, "too_close_to_tell": 2}, "mean_difference": -0.12, "mean_absolute_difference_as_percent_of_the_mean_size": 17.3, "mean_absolute_difference_in_changes_between_members_as_percent_of_their_mean_size": 6.6}}}]}